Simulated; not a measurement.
{"reaction": "Al(C2H5)3 + PH3 → Al(C2H5)2(PH2) + C2H6", "what": "Protolysis in the gas: the PH2 of PH3 takes the place of C2H5 on Al, and that leaves with its H.", "about": "One reaction of two uncharged molecules in the gas. The first is a precursor for atomic layer or chemical vapour deposition, a fragment of one or the product of its earlier exchanges, and the other a co-reactant, etchant, by-product or radical that it may meet. Such reactions run where doses overlap, and are only analogues of those on a surface. The reaction was listed by rule, so the same pair may react faster in another way, and its molecules may never have been made. Each is taken as a monomer, though some, such as BH3 and many of Al's, dimerise. Formulas show which atoms are joined, and no multiple bonds.", "method": {"program": "PySCF 2.15.1, in Gaussian basis sets with density fitting. Elements beyond Kr have scalar-relativistic core potentials, and lighter ones no relativity.", "search": "The learned potential OrbMol-v2 searched each molecule's shapes, conformers and spins. It sought the path from random guesses with the bonds half made, and by drawing the free molecules together, and followed each saddle down on both sides. Isomers of one complex are taken to interconvert freely.", "structures": "The lowest few forms of each molecule and the lowest path's saddles were relaxed in ωB97X-D3(BJ), in def2-TZVP with def2-SVP on C and H. So were that path's intermediates, and the reactants' complex and the deepest one where the potential binds them by over 34 kJ/mol, in one whole spin. That functional also gave the harmonic vibrations (by finite differences), the dipoles, the Mayer bond orders and the Hirshfeld charges, whose free atoms are spherical, spin-restricted Hartree–Fock ones.", "energies": "Single points on those structures in def2-TZVPD, with no counterpoise correction. ωB97M-V is the main method, and each molecule has the spin that is lowest in it. Open shells are unrestricted, and so is a singlet saddle, pair's complex or molecule with a partly filled d shell, where ωB97X-D3(BJ) finds that lower. Those states were tested for stability only in that functional, from which the others start. The d⁰ molecules of Cr, Ru and Os were tested too, unless a doubt says otherwise, but are taken as open shells only where all four functionals prefer that by 8 kJ/mol or more, since exact exchange favours it. Other singlet molecules are restricted and untested. r²SCAN has no exact exchange, and usually puts barriers too low. Spin–orbit coupling is left out, but for the levels of free O, OH and halogen atoms, which are from separate first-order PBE0 runs in our DFT code.", "CCSD(T)": "On restricted Hartree–Fock orbitals with a frozen core, in def2-TZVPP, plus MP2's change on going to def2-QZVPP. It isn't extrapolated to a complete basis. Transition metals' outer s and p shells, and the d shells of Ga to Br and In to I, are correlated in these valence bases with no counterpoise correction, which overbinds their saddles and complexes (by up to 26 kJ/mol, or 39%, in a few tests in MP2).", "thermal_terms": "Ideal gases at 1 bar, of rigid rotors with unscaled harmonic vibrations, each in one conformer. The entropy of modes under about 100 cm⁻¹ is damped by Grimme's formula. All the methods share these terms.", "rates": "Transition-state theory from the free reactants over each saddle, with Eckart's tunnelling. That is in series with their meeting, as hard spheres 5 Å across, and with the products' parting, by detailed balance with such a meeting (or for a single product, with its falling apart at kT/h). They're forward rates, in the limit of high pressure, with any complex in a steady state. An error of 10 kJ/mol changes one eightfold at 300 °C. The shared entropies' error can be tenfold too, and isn't in the spread."}, "known_errors": ["Against measurements on small molecules, ωB97M-V missed three of our five marks. Its reaction enthalpies are off by 7 kJ/mol on average (8%) in 27 cases with no transition metal, which passed, and by 20 (24%) in 14 with one, which missed. Its 16 rates of abstraction are off threefold on average, which passed. Its 12 other rates are off twentyfold, and their changes between like cases by 106%, which missed. The worst are its only two of transition metals: Ti(NMe2)4 with NH3 is ten million times too slow, for no known reason, and Fe(CO)4 with H2, which changes spin, 20,000 times too fast. Its 20 activation energies are off by 7 kJ/mol (42%), which missed. In that order CCSD(T), which lacks that Ti case, is off by 6%, 16%, elevenfold, eightfold and 21%. Four more cases have no calculated rate. Nearly all the rates are of silanes and germanes, and none is of Mo, W, Ru, Rh or Ir, nor of an exchange between centres, a silylation, an addition to an oxo or a transfer of O.", "In 47 random cases with a rate, most of them small, a separate search from other random starts gave one over ten times higher in 1 (2%), by 300,000 times, and over ten times lower in 2.", "DFT refines only the potential's lowest saddle for a stage, unless that fails. "], "molecules": {"Al(C2H5)3": {"spin": "singlet", "reacting_bonds": ["Al–C 1.96 Å, order 1.03"], "charges_e": ["Al +0.57"], "dipole_D": 0.0, "symmetry_number": 3}, "PH3": {"spin": "singlet", "reacting_bonds": ["H–P 1.42 Å, order 0.98"], "dipole_D": 0.72, "symmetry_number": 3}, "Al(C2H5)2(PH2)": {"spin": "singlet", "reacting_bonds": ["Al–P 2.32 Å, order 1.07"], "charges_e": ["Al +0.51"], "dipole_D": 1.65, "symmetry_number": 1}, "C2H6": {"spin": "singlet", "reacting_bonds": ["H–C 1.10 Å, order 0.98"], "dipole_D": 0.0, "symmetry_number": 6}}, "reaction_enthalpy_at_298_K_kJ_mol": {"ωB97M-V": -57.4, "PW6B95-D3(BJ)": -65.7, "PBE0-D3(BJ)": -67.7, "r²SCAN-D4": -65.8, "CCSD(T)": -61.7, "range": "10.3 kJ/mol, 16% of their mean size", "signs": "agree"}, "of_which_zero_point_kJ_mol": 10.4, "reaction_entropy_at_298_K_J_mol_K": 4.2, "ωB97M-V_reaction_free_energy_at_1_bar_kJ_mol": {"100 °C": -59.3, "200 °C": -60.3, "300 °C": -61.4, "400 °C": -62.4}, "paths": [{"whole_spin": "singlet", "tries": 208, "path": "The lowest found. A lower one may exist.", "stages": [{"saddle_between": "the reactants' complex and the products' complex, by descents on the potential, whose saddle is like this one", "imaginary_mode_cm-1": "1257i", "enthalpy_over_the_free_reactants_at_298_K_kJ_mol": {"ωB97M-V": 79.5, "PW6B95-D3(BJ)": 64.9, "PBE0-D3(BJ)": 49.7, "r²SCAN-D4": 44.7, "CCSD(T)": 76.9, "range": "34.8 kJ/mol, 55% of their mean size", "signs": "agree"}, "of_which_zero_point_kJ_mol": 4.1, "entropy_at_298_K_J_mol_K": -154.8, "parting": ["Al–C 2.10 Å, order 0.67", "H–P 1.74 Å, order 0.47"], "forming": ["Al–P 2.50 Å, order 0.53", "H–C 1.56 Å, order 0.25"], "other_bonds_between_the_two": ["Al–H 1.71 Å, order 0.23"], "charge_on_the_first_reactants_atoms_e": 0.0, "structure_Å": "Al 0.00 0.00 0.00; C 1.95 -0.08 0.78; H 2.13 -0.56 1.76; H 2.16 -0.87 0.03; C 2.90 1.10 0.56; H 3.96 0.82 0.67; H 2.70 1.92 1.27; H 2.77 1.53 -0.45; C 0.03 1.06 -1.64; H 0.43 2.07 -1.43; H -1.01 1.22 -1.99; C 0.85 0.38 -2.75; H 0.45 -0.62 -3.00; H 0.86 0.97 -3.69; H 1.90 0.24 -2.45; C -0.94 -1.68 0.36; H -2.00 -1.56 0.06; H -0.53 -2.45 -0.32; C -0.85 -2.16 1.81; H -1.37 -3.12 1.97; H 0.19 -2.30 2.13; H -1.31 -1.43 2.51; P -0.71 1.57 1.81; H 0.13 2.71 1.83; H 0.74 0.70 1.37; H -0.39 1.09 3.11"}], "lowest_complexes_found": [{"what": "the reactants' complex", "enthalpy_over_the_free_reactants_at_298_K_kJ_mol": {"ωB97M-V": -43.0, "PW6B95-D3(BJ)": -47.3, "PBE0-D3(BJ)": -52.1, "r²SCAN-D4": -48.6, "range": "9.1 kJ/mol, 19% of their mean size", "signs": "agree"}, "entropy_at_298_K_J_mol_K": -147.7, "parting": ["Al–C 1.98 Å, order 1.00", "H–P 1.41 Å, order 0.96"], "forming": ["Al–P 2.56 Å, order 0.42", "H–C 3.68 Å, order 0.00"], "charge_on_the_first_reactants_atoms_e": -0.26}]}], "rates": {"°C": [100, 200, 300, 400], "log10_rate_constant_cm3_per_molecule_and_s": {"ωB97M-V": [-25.1, -22.7, -21.1, -19.9], "PW6B95-D3(BJ)": [-23.0, -21.1, -19.8, -18.8], "PBE0-D3(BJ)": [-20.9, -19.4, -18.4, -17.6], "r²SCAN-D4": [-20.2, -18.9, -17.9, -17.2], "CCSD(T)": [-24.7, -22.4, -20.9, -19.7], "range": [4.9, 3.8, 3.2, 2.7]}, "ωB97M-V_log10_chance_per_collision": [-15.7, -13.4, -11.8, -10.7], "ωB97M-V_limited_at_300_°C_by": "a saddle", "ωB97M-V_tunnelling_factor_at_the_highest_saddle": [3.3, 2.0, 1.6, 1.4]}, "run_times": ["search over shapes, conformers and spins, with the learned potential OrbMol-v2, 4 runs (4 to 22 atoms): 12 to 98 s each on 4 vCPUs (AMD EPYC, Intel Xeon).", "ωB97X-D3(BJ) relaxations and vibrations, and single points in four functionals, in PySCF, 2 runs (18 to 22 atoms): 856 to 1,330 s each on 8 vCPUs (AMD EPYC).", "ωB97X-D3(BJ) relaxations and vibrations, and single points in four functionals, in PySCF, 2 runs (4 to 8 atoms): 21 to 34 s each on 4 vCPUs (AMD EPYC).", "search for a reaction's path, with the learned potential OrbMol-v2, 2 runs (26 atoms): 911 to 1,065 s each on 16 vCPUs (AMD EPYC).", "ωB97X-D3(BJ) saddle search and vibrations, and single points in four functionals, in PySCF (26 atoms): 1,973 s on 8 vCPUs (AMD EPYC).", "ωB97X-D3(BJ) relaxation of a complex, its vibrations, and single points in four functionals, in PySCF (26 atoms): 1,667 s on 8 vCPUs (AMD EPYC).", "CCSD(T) in a triple-zeta basis, and MP2 in that and a quadruple-zeta one, in PySCF, 2 runs (22 to 26 atoms): 1,993 to 11,280 s each on 32 vCPUs (AMD EPYC, Intel Xeon).", "CCSD(T) in a triple-zeta basis, and MP2 in that and a quadruple-zeta one, in PySCF, 2 runs (4 to 8 atoms): 7 to 32 s each on 4 vCPUs (AMD EPYC, Intel Xeon).", "CCSD(T) in a triple-zeta basis, and MP2 in that and a quadruple-zeta one, in PySCF (18 atoms): 3,059 s on 16 vCPUs (AMD EPYC)."]}